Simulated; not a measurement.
{"material": "Pm-3m PrB₆(111) on R-3m B₆As(0001)", "family": "metals on semiconductors and insulators", "design": {"substrate": "B6As", "film": "PrB6", "fit": 1}, "method": "One abrupt interface between two stoichiometric slabs in vacuum, at 0 K, with the film strained to the substrate. Indices are on the axes of each space group's standard setting. Each crystal was relaxed beforehand in r²SCAN+rVV10 in VASP. The learned potential PET-MAD ranked its faces and endings, and with D3 chose the arrangement, and but for magnetic metals and some other magnets set the film's thinning and inner displacements and each slab's far face, which DFT holds as they are. r²SCAN+rVV10 in our DFT code (PAW, 480 eV, dipole correction) relaxed up to 6 Å on each side of the interface, and the same atoms of each slab alone, for up to three pairs of endings. The values are those of the pair with the highest work of separation less the cost of its two cuts, which is the potential's less what the bare slabs gain in DFT. Band edges are those of the unstrained bulk crystals in HSE06, plus any spin–orbit shift from r²SCAN in VASP, lined up by the atoms' potentials in each slab's middle, and followed to the interface along any field there.", "check_against_measurements": {"summary": "The barriers were compared with published measurements on 249 pairs, whatever face was measured and with a pair's two barriers related by its measured gap, and were 0.45 eV off for electrons and 0.53 for holes (root mean square), with the largest misses on wide gaps. Their differences between two substrates under one metal beat predicting none, though for electrons only narrowly without the gaps of over 5 eV, but those between two metals on one substrate didn't: they were 0.44 eV off against 0.38, though 70% of those measured at 0.2 eV or more had the right sign. The works were compared with those of 62 pairs, mostly from liquid drops on ceramics or glass and then raised by 28% (the median by which the solid metals' calculated surface energies exceed their liquids' measured surface tensions), and were 0.76 J/m² too high on average, most of all on nitrides, SiC and diamond, and their differences were worse than predicting none (1.04 against 0.54 J/m²). The dipole is unchecked. Where two metals' barriers were calculated to differ by 0.65 eV or more, the measured difference was typically a third of that, so a ranking of metals is the calculation's, and may not hold in real contacts. The 25 electron barriers that were calculated at 0.6 eV or less, with 1.5 eV or more for holes, were 0.5 eV too low on average. About a fifth of the library was added after this comparison: most of its magnets, ordered alloys and semimetals, every crystal of over 24 atoms, and those with Pr, Nd or a noble gas. Eleven electron barriers with those metals, seven of them Cr's, were then 0.77 eV off, or 0.43 without Cr on BN, which was 2.2 eV too low. Three more were stopped unfinished.", "properties": {"electron barrier": {"bar": "missed, with an error in a change of substrate of 0.63 eV, against a bar of 0.40 and 1.31 for predicting no change", "least_change_taken_as_resolved": "0.65 eV"}, "hole barrier": {"bar": "missed, with an error in a change of substrate of 0.80 eV, against a bar of 0.40 and 1.71 for predicting no change", "least_change_taken_as_resolved": "0.8 eV"}}, "failed": {"a barrier's change between two metals on one substrate": "an error of 0.44 eV, against a bar of 0.40 and 0.38 for predicting no change", "work of separation": "an error in a change of 1.04 J/m², against a bar of 0.45 and 0.54 for predicting no change"}}, "known_limit": "Against measurements of liquid metals on crystals with a gap, this method's works of separation did worse than predicting no change. They are those of ideal, clean faces, and can be many times the measured ones, above all on diamond, SiC and nitrides.", "warnings": ["The 4f electrons of Pr are held in the core, as for a trivalent atom, by pslibrary's PAW files with an added f projector that was set by agreement with VASP.", "Nothing tests how far the two crystals would react in time, or whether this interface could be grown. Other faces, endings or oxygen contents can give very different values."], "caution": "Some of these results are doubtful; see the notes after them.", "substrate": {"formula": "B6As", "space_group": "R-3m", "lattice_lengths_A": [6.13, 6.13, 11.879], "face": "(0001)", "cells_in_the_ending": 1, "outer_planes_before_relaxing": "B₃, As at 0.6 Å, B₃ at 1.1 Å, B₃ at 1.7 Å", "on_the_relaxed_bare_face": "each element's outermost atom lies at a depth of 0.0 Å for B and 0.1 Å for As", "hse06_gap_eV": 3.39, "r2scan_rvv10_gap_without_spin_orbit_coupling_eV": 2.84, "spin_orbit_coupling_included": true, "bare_ionisation_energy_eV": 6.98, "bare_electron_affinity_eV": 3.58}, "film": {"formula": "PrB6", "space_group": "Pm-3m", "lattice_lengths_A": [4.135, 4.135, 4.135], "face": "(111)", "cells_in_the_ending": 1, "outer_planes_before_relaxing": "B₃, Pr at 0.5 Å, B₃ at 1.0 Å, B₃ at 2.4 Å", "on_the_relaxed_bare_face": "each element's outermost atom lies at a depth of 0.0 Å for B and 0.4 Å for Pr", "note": "The lattice lengths are the unstrained crystal's, and the bare levels the strained film's.", "bare_work_function_eV": 3.88}, "fit": "1 cell of PrB₆(111) on 1 of B₆As(0001), with [01-1] along [11-20], in 32.5 Å² and 105 atoms; the film is strained by +4.8% and +4.8% in the plane and −2.9% along its normal", "values": {"electron_barrier_eV": 2.74, "hole_barrier_eV": 0.65, "work_of_separation_J_per_m2": 2.28, "shortest_distance_across_A": 1.76, "interface_dipole_eV": -2.45}, "standard_errors": {"electron_barrier_eV": 0.05, "hole_barrier_eV": 0.05, "interface_dipole_eV": 0.05}, "definitions": {"electron_barrier_eV": "The substrate's conduction edge less the Fermi level.", "hole_barrier_eV": "The Fermi level less the substrate's valence edge.", "work_of_separation_J_per_m2": "The energy to part the interface into two relaxed slabs, with the film still strained.", "shortest_distance_across_A": "The shortest distance between an atom of the substrate and one of the film.", "interface_dipole_eV": "How far joining raises the film's levels against the substrate's, from where a common vacuum level puts them.", "standard_errors": "Rough allowances for tied endings, a field in a slab, charge in r²SCAN's bands or a semimetal's gap on the k-mesh. They aren't statistical, and leave out the method's own error."}, "search": ["the learned potential PET-MAD, with D3's dispersion, relaxed 32 placings, and has a work of separation of 2.92 J/m² for this one", "B₆As ends, before relaxing and in one cell of its face, in B₃, As at 0.6 Å, B₃ at 1.1 Å, B₃ at 1.7 Å", "PrB₆ ends, before relaxing and in one cell of its face, in B₃, Pr at 0.5 Å, B₃ at 1.0 Å, B₃ at 2.4 Å", "the potential has no spin, and was given La in place of Pr"], "other_endings": [], "bonding": "shortest distance across 1.76 Å (B–B, the film's atom first); contacts within 1.17 times their covalent radii and 0.7 Å of both atoms' shortest: B–B 9.2 per nm² at 1.76 Å, Pr–As 3.1 per nm² at 2.87 Å", "structure": {"cell_A": [[6.13, 0.0, 0.0], [-3.065, 5.309, 0.0], [0.0, 0.0, 44.8]], "symbols": "B B B As B B B B B B As B B B B B B As B B B B B B As B B B B B B As B B B B B B As B B B B B B As B B B B B B As B B B B B B As B B B B B B As B B B B B B Pr B B B B B B Pr B B B B B B Pr B B B B B B Pr B B B B B B Pr B B B", "substrate_atoms": 70, "positions_from_the_learned_potential_A": [[-0.0, 0.93, 7.26], [2.26, 4.85, 7.26], [-2.26, 4.85, 7.26], [3.06, 1.77, 7.3], [3.07, 3.6, 8.15], [1.48, 0.86, 8.15], [4.65, 0.85, 8.15], [-0.0, 1.64, 8.81], [1.65, 4.49, 8.81], [-1.65, 4.49, 8.8], [0.0, 3.54, 9.3], [3.07, 4.2, 9.86], [0.96, 0.55, 9.87], [5.17, 0.55, 9.87], [3.06, 2.87, 11.02], [2.11, 1.22, 11.02], [4.02, 1.22, 11.02], [0.0, 3.54, 11.68], [3.06, 0.17, 12.09], [4.45, 2.57, 12.09], [1.68, 2.57, 12.09], [3.06, 3.37, 12.76], [1.68, 0.97, 12.76], [4.45, 0.97, 12.76], [0.0, 0.0, 13.21], [3.06, 0.67, 13.83], [4.01, 2.32, 13.83], [2.12, 2.32, 13.83], [0.0, 4.64, 14.97], [-0.95, 2.99, 14.97], [0.95, 2.99, 14.97], [0.0, 0.0, 15.6], [0.0, 1.94, 16.05], [1.38, 4.34, 16.05], [-1.38, 4.34, 16.05], [0.0, 5.14, 16.72], [-1.38, 2.74, 16.72], [1.38, 2.74, 16.72], [3.06, 1.77, 17.17], [0.0, 2.44, 17.79], [0.95, 4.09, 17.79], [-0.95, 4.09, 17.79], [0.0, 1.1, 18.93], [2.12, 4.76, 18.93], [-2.12, 4.76, 18.93], [3.06, 1.77, 19.56], [3.06, 3.71, 20.01], [1.38, 0.8, 20.01], [4.75, 0.8, 20.01], [0.0, 1.6, 20.67], [1.68, 4.51, 20.67], [-1.68, 4.51, 20.67], [-0.0, 3.54, 21.11], [3.06, 4.21, 21.75], [0.95, 0.55, 21.75], [5.17, 0.55, 21.75], [3.06, 2.86, 22.89], [2.12, 1.23, 22.89], [4.0, 1.22, 22.89], [-0.0, 3.54, 23.49], [3.06, 0.15, 23.97], [4.46, 2.58, 23.97], [1.67, 2.58, 23.97], [3.06, 3.4, 24.59], [1.65, 0.96, 24.59], [4.47, 0.95, 24.59], [6.13, 0.0, 25.08], [3.06, 0.75, 25.65], [3.95, 2.28, 25.65], [2.18, 2.28, 25.65], [0.01, 0.96, 37.54], [2.25, 4.85, 37.54], [-2.24, 4.85, 37.54], [3.06, 1.75, 37.16], [0.0, 2.52, 36.9], [0.89, 4.07, 36.9], [-0.89, 4.06, 36.91], [-0.0, 4.57, 35.43], [-0.88, 3.03, 35.43], [0.89, 3.04, 35.43], [-3.05, 5.31, 34.84], [3.06, 0.73, 34.5], [3.98, 2.3, 34.5], [2.16, 2.3, 34.5], [3.08, 2.82, 33.07], [2.16, 1.27, 33.07], [3.97, 1.25, 33.07], [0.0, 3.54, 32.58], [3.08, 4.27, 32.15], [0.9, 0.53, 32.14], [5.23, 0.52, 32.15], [-0.0, 1.05, 30.74], [2.17, 4.79, 30.74], [-2.16, 4.8, 30.74], [3.07, 1.78, 29.88], [0.0, 2.51, 29.82], [0.9, 4.06, 29.82], [-0.89, 4.07, 29.82], [0.01, 4.58, 28.37], [-0.89, 3.03, 28.38], [0.9, 3.03, 28.38], [0.01, 0.0, 28.0], [3.07, 0.67, 27.38], [4.03, 2.33, 27.38], [2.11, 2.33, 27.38]], "relaxed_positions_A": [[-0.0, 0.93, 7.26], [2.26, 4.85, 7.26], [-2.26, 4.85, 7.26], [3.06, 1.77, 7.3], [3.07, 3.6, 8.15], [1.48, 0.86, 8.15], [4.65, 0.85, 8.15], [-0.0, 1.64, 8.81], [1.65, 4.49, 8.81], [-1.65, 4.49, 8.8], [0.0, 3.54, 9.3], [3.07, 4.2, 9.86], [0.96, 0.55, 9.87], [5.17, 0.55, 9.87], [3.06, 2.87, 11.02], [2.11, 1.22, 11.02], [4.02, 1.22, 11.02], [0.0, 3.54, 11.68], [3.06, 0.17, 12.09], [4.45, 2.57, 12.09], [1.68, 2.57, 12.09], [3.06, 3.37, 12.76], [1.68, 0.97, 12.76], [4.45, 0.97, 12.76], [0.0, 0.0, 13.21], [3.06, 0.67, 13.83], [4.01, 2.32, 13.83], [2.12, 2.32, 13.83], [0.0, 4.64, 14.97], [-0.95, 2.99, 14.97], [0.95, 2.99, 14.97], [0.0, 0.0, 15.6], [0.0, 1.94, 16.05], [1.38, 4.34, 16.05], [-1.38, 4.34, 16.05], [0.0, 5.14, 16.72], [-1.38, 2.74, 16.72], [1.38, 2.74, 16.72], [3.06, 1.77, 17.17], [0.0, 2.44, 17.79], [0.95, 4.09, 17.79], [-0.95, 4.09, 17.79], [0.0, 1.1, 18.93], [2.12, 4.76, 18.93], [-2.12, 4.76, 18.93], [3.06, 1.77, 19.56], [3.06, 3.71, 20.01], [1.38, 0.8, 20.01], [4.75, 0.8, 20.01], [0.0, 1.6, 20.67], [1.68, 4.51, 20.67], [-1.68, 4.51, 20.67], [-0.0, 3.54, 21.12], [3.06, 4.21, 21.75], [0.95, 0.55, 21.75], [5.18, 0.55, 21.75], [3.06, 2.88, 22.91], [2.11, 1.22, 22.91], [4.02, 1.22, 22.91], [-0.0, 3.54, 23.51], [3.06, 0.15, 23.99], [4.47, 2.58, 23.99], [1.66, 2.58, 23.99], [3.06, 3.4, 24.61], [1.65, 0.96, 24.61], [4.48, 0.96, 24.61], [6.13, 0.0, 25.14], [3.06, 0.76, 25.66], [3.94, 2.28, 25.66], [2.19, 2.28, 25.66], [0.01, 0.96, 37.54], [2.25, 4.84, 37.53], [-2.24, 4.84, 37.53], [3.07, 1.75, 37.16], [0.01, 2.52, 36.9], [0.89, 4.06, 36.9], [-0.88, 4.06, 36.9], [0.0, 4.57, 35.42], [-0.88, 3.03, 35.42], [0.9, 3.04, 35.42], [-3.05, 5.3, 34.83], [3.06, 0.73, 34.49], [3.98, 2.29, 34.49], [2.16, 2.3, 34.49], [3.08, 2.81, 33.06], [2.16, 1.26, 33.06], [3.97, 1.25, 33.06], [0.01, 3.54, 32.57], [3.08, 4.27, 32.17], [0.9, 0.53, 32.17], [5.23, 0.52, 32.17], [0.0, 1.04, 30.74], [2.17, 4.79, 30.74], [-2.16, 4.79, 30.75], [3.06, 1.78, 29.88], [0.01, 2.5, 29.85], [0.91, 4.06, 29.85], [-0.89, 4.06, 29.85], [0.01, 4.58, 28.4], [-0.89, 3.02, 28.4], [0.91, 3.02, 28.4], [0.01, 0.0, 28.01], [3.07, 0.67, 27.42], [4.02, 2.33, 27.42], [2.12, 2.32, 27.42]], "largest_force_eV_per_A": 0.038}, "notes_on_the_results": {"warnings": ["The slab of B₆As carries a field, by which its levels are put 0.36 eV higher at the interface than in its middle. The values are less sure for that."]}, "run_times": ["structure search with the learned potential PET-MAD and D3 (105 atoms): 187 s on 16 vCPUs (AMD EPYC).", "r²SCAN+rVV10 potentials and edges of a bulk crystal in our DFT code (14 atoms): 6 s on 16 vCPUs (AMD EPYC).", "HSE06 band edges of a bulk crystal in our DFT code (14 atoms): 7 s on 16 vCPUs (AMD EPYC).", "r²SCAN+rVV10 relaxation of a slab in our DFT code, 3 runs (35 to 105 atoms): 67 to 269 s each on 16 vCPUs (Intel Xeon).", "r²SCAN+rVV10 single point of a slab in our DFT code, 3 runs (35 to 105 atoms): 22 to 133 s each on 16 vCPUs (Intel Xeon)."]}